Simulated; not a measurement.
{"reaction": "CuCl + GeH3 → Cu + GeH3Cl", "what": "Abstraction in the gas: GeH3 takes Cl from Cu.", "about": "One reaction of two uncharged molecules in the gas. The first is a precursor for atomic layer or chemical vapour deposition, a fragment of one or the product of its earlier exchanges, and the other a co-reactant, etchant, by-product or radical that it may meet. Such reactions run where doses overlap, and are only analogues of those on a surface. The reaction was listed by rule, so the same pair may react faster in another way, and its molecules may never have been made. Each is taken as a monomer, though some, such as BH3 and many of Al's, dimerise. Formulas show which atoms are joined, and no multiple bonds.", "method": {"program": "PySCF 2.15.1, in Gaussian basis sets with density fitting. Elements beyond Kr have scalar-relativistic core potentials, and lighter ones no relativity.", "search": "The learned potential OrbMol-v2 searched each molecule's shapes, conformers and spins. It sought the path from random guesses with the bonds half made, and by drawing the free molecules together, and followed each saddle down on both sides. Isomers of one complex are taken to interconvert freely.", "structures": "The lowest few forms of each molecule and the lowest path's saddles were relaxed in ωB97X-D3(BJ), in def2-TZVP with def2-SVP on C and H. So were that path's intermediates, and the reactants' complex and the deepest one where the potential binds them by over 34 kJ/mol, in one whole spin. That functional also gave the harmonic vibrations (by finite differences), the dipoles, the Mayer bond orders and the Hirshfeld charges, whose free atoms are spherical, spin-restricted Hartree–Fock ones.", "energies": "Single points on those structures in def2-TZVPD, with no counterpoise correction. ωB97M-V is the main method, and each molecule has the spin that is lowest in it. Open shells are unrestricted, and so is a singlet saddle, pair's complex or molecule with a partly filled d shell, where ωB97X-D3(BJ) finds that lower. Those states were tested for stability only in that functional, from which the others start. The d⁰ molecules of Cr, Ru and Os were tested too, unless a doubt says otherwise, but are taken as open shells only where all four functionals prefer that by 8 kJ/mol or more, since exact exchange favours it. Other singlet molecules are restricted and untested. r²SCAN has no exact exchange, and usually puts barriers too low. Spin–orbit coupling is left out, but for the levels of free O, OH and halogen atoms, which are from separate first-order PBE0 runs in our DFT code.", "CCSD(T)": "On restricted Hartree–Fock orbitals with a frozen core, in def2-TZVPP, plus MP2's change on going to def2-QZVPP. It isn't extrapolated to a complete basis. Transition metals' outer s and p shells, and the d shells of Ga to Br and In to I, are correlated in these valence bases with no counterpoise correction, which overbinds their saddles and complexes (by up to 26 kJ/mol, or 39%, in a few tests in MP2).", "thermal_terms": "Ideal gases at 1 bar, of rigid rotors with unscaled harmonic vibrations, each in one conformer. The entropy of modes under about 100 cm⁻¹ is damped by Grimme's formula. All the methods share these terms.", "rates": "Transition-state theory from the free reactants over each saddle, with Eckart's tunnelling. That is in series with their meeting, as hard spheres 5 Å across, and with the products' parting, by detailed balance with such a meeting (or for a single product, with its falling apart at kT/h). They're forward rates, in the limit of high pressure, with any complex in a steady state. An error of 10 kJ/mol changes one eightfold at 300 °C. The shared entropies' error can be tenfold too, and isn't in the spread."}, "known_errors": ["Against measurements on small molecules, ωB97M-V missed three of our five marks. Its reaction enthalpies are off by 7 kJ/mol on average (8%) in 27 cases with no transition metal, which passed, and by 20 (24%) in 14 with one, which missed. Its 16 rates of abstraction are off threefold on average, which passed. Its 12 other rates are off twentyfold, and their changes between like cases by 106%, which missed. The worst are its only two of transition metals: Ti(NMe2)4 with NH3 is ten million times too slow, for no known reason, and Fe(CO)4 with H2, which changes spin, 20,000 times too fast. Its 20 activation energies are off by 7 kJ/mol (42%), which missed. In that order CCSD(T), which lacks that Ti case, is off by 6%, 16%, elevenfold, eightfold and 21%. Four more cases have no calculated rate. Nearly all the rates are of silanes and germanes, and none is of Mo, W, Ru, Rh or Ir, nor of an exchange between centres, a silylation, an addition to an oxo or a transfer of O.", "In 47 random cases with a rate, most of them small, a separate search from other random starts gave one over ten times higher in 1 (2%), by 300,000 times, and over ten times lower in 2.", "DFT refines only the potential's lowest saddle for a stage, unless that fails. "], "molecules": {"CuCl": {"spin": "singlet", "reacting_bonds": ["Cu–Cl 2.08 Å, order 0.94"], "charges_e": ["Cu +0.42"], "dipole_D": 5.57, "symmetry_number": 1}, "GeH3": {"spin": "doublet", "dipole_D": 0.02, "symmetry_number": 3}, "Cu": {"spin": "doublet", "dipole_D": 0.0, "symmetry_number": 1}, "GeH3Cl": {"spin": "singlet", "reacting_bonds": ["Ge–Cl 2.15 Å, order 1.01"], "charges_e": ["Ge +0.33"], "dipole_D": 2.04, "symmetry_number": 3}}, "reaction_enthalpy_at_298_K_kJ_mol": {"ωB97M-V": -37.3, "PW6B95-D3(BJ)": -53.5, "PBE0-D3(BJ)": -52.4, "r²SCAN-D4": -37.4, "CCSD(T)": -38.9, "range": "16.2 kJ/mol, 37% of their mean size", "signs": "agree"}, "of_which_zero_point_kJ_mol": 9.6, "reaction_entropy_at_298_K_J_mol_K": -37.2, "ωB97M-V_reaction_free_energy_at_1_bar_kJ_mol": {"100 °C": -23.4, "200 °C": -19.7, "300 °C": -16.0, "400 °C": -12.4}, "paths": [{"whole_spin": "doublet", "tries": 264, "path": "The lowest found. A lower one may exist.", "stages": [{"saddle_between": "the reactants' complex and the products' complex, by descents in DFT", "imaginary_mode_cm-1": "226i", "enthalpy_over_the_free_reactants_at_298_K_kJ_mol": {"ωB97M-V": -28.3, "PW6B95-D3(BJ)": -49.1, "PBE0-D3(BJ)": -50.2, "r²SCAN-D4": -65.5, "CCSD(T)": -33.9, "range": "37.2 kJ/mol, 82% of their mean size", "signs": "agree"}, "of_which_zero_point_kJ_mol": 6.9, "entropy_at_298_K_J_mol_K": -132.6, "parting": ["Cu–Cl 2.28 Å, order 0.51"], "forming": ["Ge–Cl 2.41 Å, order 0.56"], "other_bonds_between_the_two": ["Cu–Ge 2.52 Å, order 0.53"], "charge_on_the_first_reactants_atoms_e": -0.06, "spin_on_them": 0.76, "structure_Å": "Cu 0.00 0.00 0.00; Cl 1.40 -1.72 -0.56; Ge 1.90 -0.64 1.53; H 0.92 -0.82 2.70; H 3.05 -1.64 1.71; H 2.51 0.77 1.43"}], "lowest_complexes_found": [{"what": "the reactants' complex", "enthalpy_over_the_free_reactants_at_298_K_kJ_mol": {"ωB97M-V": -116.3, "PW6B95-D3(BJ)": -124.4, "PBE0-D3(BJ)": -129.4, "r²SCAN-D4": -163.9, "range": "47.6 kJ/mol, 36% of their mean size", "signs": "agree"}, "entropy_at_298_K_J_mol_K": -127.7, "parting": ["Cu–Cl 2.09 Å, order 1.00"], "forming": ["Ge–Cl 4.25 Å, order 0.06"], "other_bonds_between_the_two": ["Cu–Ge 2.31 Å, order 0.72", "Cu–H 1.64 Å, order 0.42"], "charge_on_the_first_reactants_atoms_e": -0.07, "spin_on_them": 0.29}]}], "rates": {"°C": [100, 200, 300, 400], "log10_rate_constant_cm3_per_molecule_and_s": {"ωB97M-V": [-9.7, -10.2, -10.6, -10.8], "PW6B95-D3(BJ)": [-9.5, -9.4, -9.4, -9.6], "PBE0-D3(BJ)": [-9.5, -9.4, -9.4, -9.5], "r²SCAN-D4": [-9.5, -9.4, -9.4, -9.4], "CCSD(T)": [-9.5, -9.8, -10.1, -10.4], "range": [0.2, 0.8, 1.2, 1.4]}, "ωB97M-V_log10_chance_per_collision": [-0.3, -0.8, -1.2, -1.5], "ωB97M-V_limited_at_300_°C_by": "a saddle", "ωB97M-V_tunnelling_factor_at_the_highest_saddle": [1.0, 1.0, 1.0, 1.0]}, "doubts": ["Some of these results are doubtful; see the notes after them."], "notes_on_the_results": {"doubts": ["Its highest saddle lies below the free reactants in electronic energy, where transition-state theory overstates the rate. No barrier was sought on the way into the complex before it."]}, "run_times": ["search over shapes, conformers and spins, with the learned potential OrbMol-v2, 3 runs (2 to 5 atoms): 8 to 12 s each on 4 vCPUs (AMD EPYC, Intel Xeon).", "ωB97X-D3(BJ) relaxations and vibrations, and single points in four functionals, in PySCF, 2 runs (1 to 2 atoms): 8 to 22 s each on 16 vCPUs (AMD EPYC).", "ωB97X-D3(BJ) relaxations and vibrations, and single points in four functionals, in PySCF, 2 runs (4 to 5 atoms): 32 to 82 s each on 4 vCPUs (AMD EPYC).", "search for a reaction's path, with the learned potential OrbMol-v2, 2 runs (6 atoms): 110 to 163 s each on 16 vCPUs (AMD EPYC).", "ωB97X-D3(BJ) saddle search and vibrations, and single points in four functionals, in PySCF (6 atoms): 689 s on 4 vCPUs (AMD EPYC).", "ωB97X-D3(BJ) relaxation of a complex, its vibrations, and single points in four functionals, in PySCF (6 atoms): 353 s on 4 vCPUs (Intel Xeon).", "CCSD(T) in a triple-zeta basis, and MP2 in that and a quadruple-zeta one, in PySCF (6 atoms): 1,680 s on 8 vCPUs (AMD EPYC).", "CCSD(T) in a triple-zeta basis, and MP2 in that and a quadruple-zeta one, in PySCF, 4 runs (1 to 5 atoms): 23 to 65 s each on 4 vCPUs (AMD EPYC)."]}